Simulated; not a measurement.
{"formula": "Cm4BCl5", "space_group": "C2/m", "property": "magnetic ordering temperature, exchange couplings and magnons", "method": {"name": "r²SCAN linear response, with a classical Monte Carlo", "program": "The DFT code and UppASD 6.0.2", "known_error": "Our tests had too few crystals with such spins to give its error, but a weak ferromagnet's temperature can be over ten times too high."}, "notes": ["These values belong to the calculated collinear order, which may well not be the real one, and another order would have others.", "The spins are turned slightly, with all the electrons free to relax, and the energy is mapped on E = −Σ J e·e over pairs of unit vectors, so a positive J favours parallel spins.", "The response is on a k-mesh of 180 points, with 212 empty bands and a smearing of 0.1 eV.", "The Curie–Weiss temperature is much rougher than an ordering temperature, and can have the wrong sign where couplings compete.", "An element's sites are numbered as they come in the structure.", "The remaining notes are on the crystal's structure and ground state.", "Nearly all the compounds of Cm from which the hull is built are copies of like elements' compounds, so a missing competing phase is likelier than usual.", "Without a U, r²SCAN+rVV10 can turn an insulating oxide or halide with moments into a metal."], "caution": "Some of these results are doubtful; see the notes after them.", "values": {"neel_temperature_K": null}, "structure": {"cell": {"a": 17.339, "b": 3.884, "c": 7.907, "beta": 105.2}, "sites": [["Cm", "4i", 0.1508, 0, 0.0853], ["Cm", "4i", 0.5017, 0, 0.2216], ["B", "2a", 0, 0, 0], ["Cl", "2c", 0, 0, 0.5], ["Cl", "4i", 0.3294, 0, 0.1666], ["Cl", "4i", 0.3286, 0, 0.6515]], "relaxed_in": "r²SCAN+rVV10", "starting_structure": "a guess, made by putting other elements into another crystal's structure, with its cell estimated from like compounds, by learned potentials and a fit to DFT's volumes"}, "ground_state": {"method": "r²SCAN+rVV10", "program": "dft", "energy_above_hull_meV_per_atom": 16, "magnetic_order": "antiferromagnetic"}, "notes_on_the_results": {"notes": ["Because of the f moments of Cm, none of the figures below is given as a value.", "An oxide or a halide without a gap is often a false metal, whose couplings can be far from the real crystal's.", "In this calculation it is a metal. Its spins are Cm1 7.51 and Cm2 7.29 μB, with what they induce around them. The moment on B (0.26 μB) counts as induced, and not as a spin. Spin–orbit coupling is left out, and the functional describes the f moments of Cm badly, so what follows may be far from the truth.", "The chief couplings in meV, each with the first atom's number of such neighbours and how their spins lie: Cm2–Cm2 +11.7 (1 at 3.49 Å, parallel), −4.9 (2 at 3.88 Å, parallel); Cm1–Cm2 +12.1 (2 at 3.62 Å, parallel), +11.2 (2 at 3.65 Å, parallel), −0.9 (4 at 10.17 Å, parallel), −0.1 (4 at 10.17 Å, opposed); Cm1–Cm1 +5.2 (2 at 3.88 Å, parallel), −6.1 (2 at 4.46 Å, opposed), +18.5 (1 at 5.05 Å, parallel). They are chosen by strength, number and nearness, and the strongest left out is Cm2–Cm2 +4.7 (2 at 5.22 Å, parallel).", "All of one atom's couplings add up to: Cm1 +79.6, Cm2 +54.0 meV. In such a sum each counts as positive where it favours this order. The model fades them out between 7 and 14 Å, and each sum is of the faded ones, though the chief couplings are given whole. In the model, parallel spins lie 19 meV per spin above this order, with the structure held.", "Cooled in UppASD, the model ends in a spiral or canted state, 7.3 meV per spin below this order. That gain is 17.9% of the cooled state's energy. In that state the Cm1–Cm2 pairs at 6.58 Å that are parallel in this order have a mean cosine of −0.31, and the Cm1–Cm2 pairs at 6.59 Å that are parallel in this order have a mean cosine of −0.30.", "In a classical Monte Carlo (UppASD) the cooled state orders at 197 K, against 312 K in mean field. That state isn't the collinear order that was calculated. Couplings from small turns may not hold so far from the calculated order, so they suggest only that turning some spins would lower it. The Curie–Weiss temperature is +111 K.", "The remaining notes are on the crystal's structure and ground state.", "Spin–orbit coupling takes the ground state's density of states at the Fermi level from 0.11 to 0.08 per eV per atom.", "r²SCAN+rVV10 can choose the wrong magnetic order in a metal."]}, "run_times": {"this_property": ["r²SCAN single point (20 atoms, 40 k-points, spin-polarised, light settings): 13 s on 16 vCPUs (AMD EPYC).", "r²SCAN single point with exchange couplings (20 atoms, 180 k-points, spin-polarised): 69 min on 32 vCPUs (Intel Xeon).", "UppASD, classical Heisenberg Monte Carlo temperature scan with the model's ground state (8 spins and 722 couplings per cell, supercells of some thousands of spins): 4.2 min on 16 vCPUs (AMD EPYC).", "Together these used 38 vCPU-hours."]}}